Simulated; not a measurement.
{"series": "Re clusters on monolayer MoTe₂", "what_changes": "the number of atoms", "about": "These values are gathered from the members' own records, and the series may have further members that aren't given here. A pair of members is compared in the methods that have both. The methods disagree on it if two put it in opposite orders, each by more than any stated margin, and it's otherwise too close to tell if one is within that margin. Signs are counted likewise. A percentage is null where the mean size is within the margin. Agreement between methods doesn't show that they're right.", "quantities": [{"quantity": "heaped less flat, for the whole cluster (positive if flat is lower), in eV", "methods_and_checks": ["Slab DFT in our DFT code, on the lowest flat and heaped clusters that a search with learned potentials and DFT found. Each semilocal method relaxed those, and any hybrid's or VASP's values are single points. A positive binding is a gain. One that breaks or much stretches a bond of the slab counts as reacted, and is used only where no other was found, or where most clusters react. A cluster is heaped if an atom sits on top of others, or stands over 1.2 Å above one and clearly further from the slab, so an upright one counts. Any other is called flat, and can be tilted, puckered or even three-dimensional. Either may be a saddle. This method missed our own marks against measurements. In r²SCAN+rVV10, dimers' binding on metals had a median error of 47% (0.09 eV; always guessing the measured median gives 34%), too strong in 6 of 14, with the right sign in 10 of 11 changes over 0.1 eV. Lone atoms' binding, nearly all on metals, had a median error of 26% (0.53 eV; always guessing the measured median gives 15%), too strong in 21 of 26, with the right sign in 48 of 62 changes over 0.1 eV. Whether the flat cluster of six is the lower gave the observed wetting in 50 of 59 pairs, and wrongly said 'wets' in 9 and 'does not wet' in 0, while guessing that metals alone are wetted gets 50. No nitride, silica or passivated face was among these. The search can miss a form's lowest cluster, and the slab, its mesh or a sheet's cell can be too small. A search of twice the effort from another seed, on 25 random pairs whose surface mostly stays intact, ended over 0.1 eV lower for 8 of 129 structures and as much higher for 1 (by at most 1.2 eV, or 11% of that one's binding against free atoms). It found 6 forms that the first hadn't, and missed 3. With a denser mesh (and a metal one layer thicker) or a wider sheet, the binding per atom of 12 clusters of four against free atoms moved by at most 0.09 eV (2%). Heaped less flat moved by at most 0.11 eV (10% of its mean size), but for one case whose new search missed the lowest heap, by 2.0 eV."], "members": [{"member": "2 atoms", "note": "A reacted structure lies 5.9 eV lower in r²SCAN+rVV10. Its own record lists doubts.", "r²SCAN+rVV10": -0.62, "PBEsol": -0.58, "rev-vdW-DF2": -0.5, "HSE06+D3(BJ)": -0.64}, {"member": "3 atoms", "note": "Its flat form's atoms differ in height by 1.4 Å, so that form isn't a level layer. A reacted structure lies 7.5 eV lower in r²SCAN+rVV10. Its own record lists doubts.", "r²SCAN+rVV10": -0.26}, {"member": "4 atoms", "note": "Its flat form's atoms differ in height by 0.8 Å, so that form isn't a level layer. A reacted structure lies 9.0 eV lower in r²SCAN+rVV10. Its own record lists doubts.", "r²SCAN+rVV10": -0.89, "PBEsol": -0.93, "rev-vdW-DF2": -0.72, "HSE06+D3(BJ)": -0.09}, {"member": "5 atoms", "note": "Its flat form's atoms differ in height by 0.9 Å, so that form isn't a level layer. A reacted structure lies 10.3 eV lower in r²SCAN+rVV10. Its own record lists doubts.", "r²SCAN+rVV10": -1.83, "PBEsol": -2.02, "rev-vdW-DF2": -1.83}, {"member": "6 atoms", "note": "A reacted structure lies 11.0 eV lower in r²SCAN+rVV10. Its own record lists doubts.", "r²SCAN+rVV10": -3.47, "PBEsol": -3.48, "rev-vdW-DF2": -3.02, "HSE06+D3(BJ)": -3.06}], "agreement": {"margin": 0.05, "all methods": {"on_each_member's_sign": {"agree": 4, "disagree": 0}, "on_each_pair's_order": {"agree": 5, "disagree": 1}}, "PBEsol against r²SCAN+rVV10": {"on_each_member's_sign": {"agree": 4, "disagree": 0}, "on_each_pair's_order": {"agree": 6, "disagree": 0}, "mean_difference": -0.05, "mean_absolute_difference_as_percent_of_the_mean_size": 4.1, "mean_absolute_difference_in_changes_between_members_as_percent_of_their_mean_size": 7.6}, "rev-vdW-DF2 against r²SCAN+rVV10": {"on_each_member's_sign": {"agree": 4, "disagree": 0}, "on_each_pair's_order": {"agree": 6, "disagree": 0}, "mean_difference": 0.185, "mean_absolute_difference_as_percent_of_the_mean_size": 10.9, "mean_absolute_difference_in_changes_between_members_as_percent_of_their_mean_size": 14.8}, "HSE06+D3(BJ) against r²SCAN+rVV10": {"on_each_member's_sign": {"agree": 3, "disagree": 0}, "on_each_pair's_order": {"agree": 2, "disagree": 1}, "mean_difference": 0.397, "mean_absolute_difference_as_percent_of_the_mean_size": 24.7, "mean_absolute_difference_in_changes_between_members_as_percent_of_their_mean_size": 28.8}}}, {"quantity": "binding of the last atom, against a lone adatom, in eV", "methods_and_checks": ["Slab DFT in our DFT code, on the lowest flat and heaped clusters that a search with learned potentials and DFT found. Each semilocal method relaxed those, and any hybrid's or VASP's values are single points. A positive binding is a gain. One that breaks or much stretches a bond of the slab counts as reacted, and is used only where no other was found, or where most clusters react. A cluster is heaped if an atom sits on top of others, or stands over 1.2 Å above one and clearly further from the slab, so an upright one counts. Any other is called flat, and can be tilted, puckered or even three-dimensional. Either may be a saddle. This method missed our own marks against measurements. In r²SCAN+rVV10, dimers' binding on metals had a median error of 47% (0.09 eV; always guessing the measured median gives 34%), too strong in 6 of 14, with the right sign in 10 of 11 changes over 0.1 eV. Lone atoms' binding, nearly all on metals, had a median error of 26% (0.53 eV; always guessing the measured median gives 15%), too strong in 21 of 26, with the right sign in 48 of 62 changes over 0.1 eV. Whether the flat cluster of six is the lower gave the observed wetting in 50 of 59 pairs, and wrongly said 'wets' in 9 and 'does not wet' in 0, while guessing that metals alone are wetted gets 50. No nitride, silica or passivated face was among these. The search can miss a form's lowest cluster, and the slab, its mesh or a sheet's cell can be too small. A search of twice the effort from another seed, on 25 random pairs whose surface mostly stays intact, ended over 0.1 eV lower for 8 of 129 structures and as much higher for 1 (by at most 1.2 eV, or 11% of that one's binding against free atoms). It found 6 forms that the first hadn't, and missed 3. With a denser mesh (and a metal one layer thicker) or a wider sheet, the binding per atom of 12 clusters of four against free atoms moved by at most 0.09 eV (2%). Heaped less flat moved by at most 0.11 eV (10% of its mean size), but for one case whose new search missed the lowest heap, by 2.0 eV."], "members": [{"member": "2 atoms", "note": "In r²SCAN+rVV10 the lone adatom has sunk into the surface, while 2 of the 2 atoms of the cluster that the energies use lie over 1.5 Å higher. So its bindings against lone adatoms include the cost of bringing those up, and don't say how atoms bind when they meet on top of the surface. A reacted structure lies 5.9 eV lower in r²SCAN+rVV10. Its own record lists doubts.", "r²SCAN+rVV10": -3.88, "PBEsol": -3.3, "rev-vdW-DF2": -3.17, "HSE06+D3(BJ)": -4.61}, {"member": "3 atoms", "note": "In r²SCAN+rVV10 the lone adatom has sunk into the surface, while 3 of the 3 atoms of the cluster that the energies use lie over 1.5 Å higher. So its bindings against lone adatoms include the cost of bringing those up, and don't say how atoms bind when they meet on top of the surface. Its flat form's atoms differ in height by 1.4 Å, so that form isn't a level layer. A reacted structure lies 7.5 eV lower in r²SCAN+rVV10. Its own record lists doubts.", "r²SCAN+rVV10": 0.09, "PBEsol": 0.82, "rev-vdW-DF2": 0.52}, {"member": "4 atoms", "note": "In r²SCAN+rVV10 the lone adatom has sunk into the surface, while 4 of the 4 atoms of the cluster that the energies use lie over 1.5 Å higher. So its bindings against lone adatoms include the cost of bringing those up, and don't say how atoms bind when they meet on top of the surface. Its flat form's atoms differ in height by 0.8 Å, so that form isn't a level layer. A reacted structure lies 9.0 eV lower in r²SCAN+rVV10. Its own record lists doubts.", "r²SCAN+rVV10": 0.88, "PBEsol": 1.43, "rev-vdW-DF2": 1.1}, {"member": "5 atoms", "note": "In r²SCAN+rVV10 the lone adatom has sunk into the surface, while 5 of the 5 atoms of the cluster that the energies use lie over 1.5 Å higher. So its bindings against lone adatoms include the cost of bringing those up, and don't say how atoms bind when they meet on top of the surface. Its flat form's atoms differ in height by 0.9 Å, so that form isn't a level layer. A reacted structure lies 10.3 eV lower in r²SCAN+rVV10. Its own record lists doubts.", "r²SCAN+rVV10": 0.66, "PBEsol": 1.14, "rev-vdW-DF2": 1.14}, {"member": "6 atoms", "note": "In r²SCAN+rVV10 the lone adatom has sunk into the surface, while 6 of the 6 atoms of the cluster that the energies use lie over 1.5 Å higher. So its bindings against lone adatoms include the cost of bringing those up, and don't say how atoms bind when they meet on top of the surface. A reacted structure lies 11.0 eV lower in r²SCAN+rVV10. Its own record lists doubts.", "r²SCAN+rVV10": 2.21, "PBEsol": 2.14, "rev-vdW-DF2": 2.04}], "agreement": {"margin": 0.05, "all methods": {"on_each_member's_sign": {"agree": 5, "disagree": 0}, "on_each_pair's_order": {"agree": 9, "disagree": 0, "too_close_to_tell": 1}}, "PBEsol against r²SCAN+rVV10": {"on_each_member's_sign": {"agree": 5, "disagree": 0}, "on_each_pair's_order": {"agree": 10, "disagree": 0}, "mean_difference": 0.454, "mean_absolute_difference_as_percent_of_the_mean_size": 31.2, "mean_absolute_difference_in_changes_between_members_as_percent_of_their_mean_size": 13.1}, "rev-vdW-DF2 against r²SCAN+rVV10": {"on_each_member's_sign": {"agree": 5, "disagree": 0}, "on_each_pair's_order": {"agree": 9, "disagree": 0, "too_close_to_tell": 1}, "mean_difference": 0.334, "mean_absolute_difference_as_percent_of_the_mean_size": 26.0, "mean_absolute_difference_in_changes_between_members_as_percent_of_their_mean_size": 15.6}}}, {"quantity": "energy per atom over the bulk metal, in eV", "methods_and_checks": ["Slab DFT in our DFT code, on the lowest flat and heaped clusters that a search with learned potentials and DFT found. Each semilocal method relaxed those, and any hybrid's or VASP's values are single points. A positive binding is a gain. One that breaks or much stretches a bond of the slab counts as reacted, and is used only where no other was found, or where most clusters react. A cluster is heaped if an atom sits on top of others, or stands over 1.2 Å above one and clearly further from the slab, so an upright one counts. Any other is called flat, and can be tilted, puckered or even three-dimensional. Either may be a saddle. This method missed our own marks against measurements. In r²SCAN+rVV10, dimers' binding on metals had a median error of 47% (0.09 eV; always guessing the measured median gives 34%), too strong in 6 of 14, with the right sign in 10 of 11 changes over 0.1 eV. Lone atoms' binding, nearly all on metals, had a median error of 26% (0.53 eV; always guessing the measured median gives 15%), too strong in 21 of 26, with the right sign in 48 of 62 changes over 0.1 eV. Whether the flat cluster of six is the lower gave the observed wetting in 50 of 59 pairs, and wrongly said 'wets' in 9 and 'does not wet' in 0, while guessing that metals alone are wetted gets 50. No nitride, silica or passivated face was among these. The search can miss a form's lowest cluster, and the slab, its mesh or a sheet's cell can be too small. A search of twice the effort from another seed, on 25 random pairs whose surface mostly stays intact, ended over 0.1 eV lower for 8 of 129 structures and as much higher for 1 (by at most 1.2 eV, or 11% of that one's binding against free atoms). It found 6 forms that the first hadn't, and missed 3. With a denser mesh (and a metal one layer thicker) or a wider sheet, the binding per atom of 12 clusters of four against free atoms moved by at most 0.09 eV (2%). Heaped less flat moved by at most 0.11 eV (10% of its mean size), but for one case whose new search missed the lowest heap, by 2.0 eV."], "members": [{"member": "2 atoms", "note": "A reacted structure lies 5.9 eV lower in r²SCAN+rVV10. Its own record lists doubts.", "r²SCAN+rVV10": 5.11, "PBEsol": 5.16, "rev-vdW-DF2": 4.91}, {"member": "3 atoms", "note": "Its flat form's atoms differ in height by 1.4 Å, so that form isn't a level layer. A reacted structure lies 7.5 eV lower in r²SCAN+rVV10. Its own record lists doubts.", "r²SCAN+rVV10": 4.44, "PBEsol": 4.33, "rev-vdW-DF2": 4.21}, {"member": "4 atoms", "note": "Its flat form's atoms differ in height by 0.8 Å, so that form isn't a level layer. A reacted structure lies 9.0 eV lower in r²SCAN+rVV10. Its own record lists doubts.", "r²SCAN+rVV10": 3.9, "PBEsol": 3.77, "rev-vdW-DF2": 3.71}, {"member": "5 atoms", "note": "Its flat form's atoms differ in height by 0.9 Å, so that form isn't a level layer. A reacted structure lies 10.3 eV lower in r²SCAN+rVV10. Its own record lists doubts.", "r²SCAN+rVV10": 3.62, "PBEsol": 3.49, "rev-vdW-DF2": 3.4}, {"member": "6 atoms", "note": "A reacted structure lies 11.0 eV lower in r²SCAN+rVV10. Its own record lists doubts.", "r²SCAN+rVV10": 3.18, "PBEsol": 3.14, "rev-vdW-DF2": 3.05}], "agreement": {"margin": 0.04, "all methods": {"on_each_member's_sign": {"agree": 5, "disagree": 0}, "on_each_pair's_order": {"agree": 10, "disagree": 0}}, "PBEsol against r²SCAN+rVV10": {"on_each_member's_sign": {"agree": 5, "disagree": 0}, "on_each_pair's_order": {"agree": 10, "disagree": 0}, "mean_difference": -0.072, "mean_absolute_difference_as_percent_of_the_mean_size": 2.3, "mean_absolute_difference_in_changes_between_members_as_percent_of_their_mean_size": 9.6}, "rev-vdW-DF2 against r²SCAN+rVV10": {"on_each_member's_sign": {"agree": 5, "disagree": 0}, "on_each_pair's_order": {"agree": 10, "disagree": 0}, "mean_difference": -0.194, "mean_absolute_difference_as_percent_of_the_mean_size": 4.8, "mean_absolute_difference_in_changes_between_members_as_percent_of_their_mean_size": 4.9}}}]}